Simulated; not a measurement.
{"formula": "Y3RhAg2", "space_group": "Cmmm", "property": "plasma frequency and Fermi velocity", "method": {"name": "r²SCAN", "program": "The DFT code and BoltzTraP2 26.3.1", "known_error": "In our tests on 28 metals, its plasma frequencies missed the measured ones by 13% in the median and were mostly too high, most of all in the magnets Fe and FeSn, at 1.7 and 2.6 times the measured."}, "notes": ["BoltzTraP2 interpolated the bands from 6538 irreducible k-points. The sums over the Fermi surface are at 300 K, without spin–orbit coupling. The plasma frequency is Drude's, unscreened. All electrons are taken to have one mean free path λ, which isn't calculated. Correlations that make electrons heavier are left out."], "structure": {"cell": {"a": 5.016, "b": 14.982, "c": 7.181}, "sites": [["Y", "4k", 0, 0, 0.2393], ["Y", "8n", 0, 0.3288, 0.2344], ["Rh", "4i", 0, 0.1654, 0], ["Ag", "2b", 0.5, 0, 0], ["Ag", "2c", 0.5, 0, 0.5], ["Ag", "4j", 0, 0.1661, 0.5]], "relaxed_in": "r²SCAN", "starting_structure": "a guess, made by putting other elements into another crystal's structure, and relaxing or resizing it with learned potentials"}, "values": {"plasma_frequency_eV": 4.49, "rms_fermi_velocity_1e5_m_per_s": 5.19, "resistivity_times_mean_free_path_1e-16_ohm_m2": 13.3, "lowest_plasma_frequency_eV": 4.21, "highest_plasma_frequency_eV": 4.67, "resistivity_times_mean_free_path_along_best_axis_1e-16_ohm_m2": 12.4, "resistivity_times_mean_free_path_along_worst_axis_1e-16_ohm_m2": 15.3}, "ground_state": {"method": "r²SCAN", "program": "dft", "energy_above_hull_meV_per_atom": 6, "magnetic_order": "none"}, "notes_on_the_results": {"notes": ["The plasma frequency is 4.67 eV along a, 4.57 along c and 4.21 along b, with a root mean square of 4.49. On their own k-mesh, these sums have 0.64 states per eV and atom at the Fermi level.", "The resistivity times λ is 12.4 × 10⁻¹⁶ Ω m² along a, 12.7 along c and 15.3 along b, with a harmonic mean of 13.3."]}, "run_times": {"this_property": ["r²SCAN single point with band energies, 18 runs (12 atoms, 160 k-points): from 13 s (bands at 70 k-points) to 49 s (bands at 1,090 k-points) on 16 vCPUs (AMD EPYC), summing to 9.8 min.", "BoltzTraP2, band interpolation and Boltzmann transport, 5 runs (12 atoms, 8 bands): from 4 s (344 irreducible k-points) to 32 s (2,358 irreducible k-points) on 4 vCPUs (AMD EPYC), summing to 58 s.", "BoltzTraP2, band interpolation and Boltzmann transport (12 atoms, 8 bands, 6,538 irreducible k-points): 2.4 min on 32 vCPUs (AMD EPYC).", "Together these used 4.0 vCPU-hours."]}}